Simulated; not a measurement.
{"formula": "FrRbTl2Cl8", "space_group": "I-4", "property": "band gap", "method": {"name": "HSE06, without phonons or spin–orbit coupling, but for the values that name the coupling", "program": "dft", "known_error": "In our tests on 150 semiconductors to which it gave 1 to 4 eV, HSE06 missed the measured gap by 0.3 eV on average, and was up to about 1 eV too narrow in ionic ones."}, "notes": ["The change that spin–orbit coupling makes to the gap is from HSE06 made self-consistent with it.", "The remaining notes are on the crystal's structure and ground state.", "Nearly all the compounds of Fr from which the hull is built are copies of like elements' compounds, so a missing competing phase is likelier than usual."], "structure": {"cell": {"a": 7.273, "c": 15.522}, "sites": [["Fr", "2a", 0, 0, 0], ["Rb", "2c", 0, 0.5, 0.25], ["Tl", "2b", 0, 0, 0.5], ["Tl", "2d", 0, 0.5, 0.75], ["Cl", "8g", 0.1529, 0.232, 0.41], ["Cl", "8g", 0.1767, 0.7241, 0.8344]], "relaxed_in": "r²SCAN+rVV10", "starting_structure": "a guess, made by putting other elements into another crystal's structure, with its cell estimated from like compounds, by learned potentials and a fit to DFT's volumes"}, "values": {"band_gap_eV": 3.84, "gap_type": "direct", "valence_top_at": "Γ", "conduction_bottom_at": "Γ", "least_direct_gap_eV": 3.84, "band_gap_with_spin_orbit_eV": 3.79, "least_direct_gap_with_spin_orbit_eV": 3.79}, "ground_state": {"method": "r²SCAN+rVV10", "program": "dft", "energy_above_hull_meV_per_atom": 42, "band_gap_eV": 2.93, "band_gap_with_spin_orbit_eV": 2.89, "magnetic_order": "none"}, "run_times": {"this_property": ["HSE06 single point with band energies (12 atoms, 32 k-points, bands at 2 k-points): 33 s on 32 vCPUs (Intel Xeon).", "HSE06 single point with band energies (12 atoms, 16 k-points, bands at 1 k-point): 20 s on 16 vCPUs (Intel Xeon).", "HSE06+SOC single point with band energies (12 atoms, 16 k-points, bands at 1 k-point): 5.5 min on 32 vCPUs (Intel Xeon).", "Together these used 3.3 vCPU-hours."]}}